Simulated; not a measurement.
{"series": "Paramagnetic pairs with C on a site of N in β-Si₃N₄, at the charge +1", "what_changes": "its partner (a small v is a vacancy)", "about": "These values are gathered from the members' own records, and the series may have further members that aren't given here. A pair of members is compared in the methods that have both. The methods disagree on it if two put it in opposite orders, each by more than any stated margin, and it's otherwise too close to tell if one is within that margin. Signs are counted likewise. A percentage is null where the mean size is within the margin. Agreement between methods doesn't show that they're right.", "quantities": [{"quantity": "the principal hyperfine coupling of ¹⁴N, for the shell and along the axis where it's largest in HSE06, in MHz", "methods_and_checks": ["These are calculated by DFT in VASP, in HSE06, a dielectric-dependent PBE0, r²SCAN and PBEsol, all at HSE06's static structure, with no spin–orbit coupling. Even in the hybrids, a small isotropic part can be off by tens of per cent or more for that reason, as each record's tests on radicals show. Each cell has one k-point. For the same spin density a coupling goes as 1/S. Against measured couplings, HSE06's median error in size was 7% for nuclei other than transition-metal guests' own, which passed our check, and 39% for those, which missed it: d³ and d⁵ ions were too small, and the d⁷ and d⁸ ions of Co, Ni and Cu too large."], "members": [{"member": "Al_Si, S = 1/2", "note": "on site 1 of N's 2 kinds (3 Si at a mean 1.73 Å in the crystal)", "HSE06": 16.5, "DD-PBE0": 16.5, "r²SCAN": 18.2, "PBEsol": 14.9}, {"member": "B_Si, S = 1/2", "note": "on site 1 of N's 2 kinds (3 Si at a mean 1.73 Å in the crystal)", "HSE06": 14.1, "DD-PBE0": 14.1, "r²SCAN": 15.4, "PBEsol": 13.8}, {"member": "P_Si, S = 1/2", "note": "on site 1 of N's 2 kinds (3 Si at a mean 1.73 Å in the crystal)", "HSE06": 15.5, "DD-PBE0": 15.4, "r²SCAN": 17.7, "PBEsol": 15.3}, {"member": "Si_N, S = 1/2", "note": "on site 1 of N's 2 kinds (3 Si at a mean 1.73 Å in the crystal) and site 1 of N's 2 kinds (3 Si at a mean 1.73 Å in the crystal); never the lowest charge", "HSE06": 29.0, "DD-PBE0": 29.0, "r²SCAN": 30.5, "PBEsol": 25.4}, {"member": "v_N, S = 1/2", "note": "on site 2 of N's 2 kinds (3 Si at a mean 1.74 Å in the crystal) and site 2 of N's 2 kinds (3 Si at a mean 1.74 Å in the crystal); never the lowest charge", "HSE06": 9.57, "DD-PBE0": 9.56, "r²SCAN": 10.6, "PBEsol": 9.44}], "agreement": {"margin": 1.0, "all methods": {"on_each_member's_sign": {"agree": 5, "disagree": 0}, "on_each_pair's_order": {"agree": 9, "disagree": 0, "too_close_to_tell": 1}}, "DD-PBE0 against HSE06": {"on_each_member's_sign": {"agree": 5, "disagree": 0}, "on_each_pair's_order": {"agree": 9, "disagree": 0, "too_close_to_tell": 1}, "mean_difference": -0.022, "mean_absolute_difference_as_percent_of_the_mean_size": 0.1, "mean_absolute_difference_in_changes_between_members_as_percent_of_their_mean_size": 0.5}, "r²SCAN against HSE06": {"on_each_member's_sign": {"agree": 5, "disagree": 0}, "on_each_pair's_order": {"agree": 9, "disagree": 0, "too_close_to_tell": 1}, "mean_difference": 1.55, "mean_absolute_difference_as_percent_of_the_mean_size": 9.1, "mean_absolute_difference_in_changes_between_members_as_percent_of_their_mean_size": 6.6}, "PBEsol against HSE06": {"on_each_member's_sign": {"agree": 5, "disagree": 0}, "on_each_pair's_order": {"agree": 9, "disagree": 0, "too_close_to_tell": 1}, "mean_difference": -1.17, "mean_absolute_difference_as_percent_of_the_mean_size": 6.9, "mean_absolute_difference_in_changes_between_members_as_percent_of_their_mean_size": 20.2}}}, {"quantity": "the principal hyperfine coupling of ²⁹Si, for the shell and along the axis where it's largest in HSE06, in MHz", "methods_and_checks": ["These are calculated by DFT in VASP, in HSE06, a dielectric-dependent PBE0, r²SCAN and PBEsol, all at HSE06's static structure, with no spin–orbit coupling. Even in the hybrids, a small isotropic part can be off by tens of per cent or more for that reason, as each record's tests on radicals show. Each cell has one k-point. For the same spin density a coupling goes as 1/S. Against measured couplings, HSE06's median error in size was 7% for nuclei other than transition-metal guests' own, which passed our check, and 39% for those, which missed it: d³ and d⁵ ions were too small, and the d⁷ and d⁸ ions of Co, Ni and Cu too large."], "members": [{"member": "Al_Si, S = 1/2", "note": "on site 1 of N's 2 kinds (3 Si at a mean 1.73 Å in the crystal)", "HSE06": -36.4, "DD-PBE0": -36.7, "r²SCAN": -39.2, "PBEsol": -36.0}, {"member": "B_Si, S = 1/2", "note": "on site 1 of N's 2 kinds (3 Si at a mean 1.73 Å in the crystal)", "HSE06": -63.2, "DD-PBE0": -63.4, "r²SCAN": -67.5, "PBEsol": -68.7}, {"member": "P_Si, S = 1/2", "note": "on site 1 of N's 2 kinds (3 Si at a mean 1.73 Å in the crystal)", "HSE06": 35.3, "DD-PBE0": 35.3, "r²SCAN": 35.5, "PBEsol": 27.0}, {"member": "Si_N, S = 1/2", "note": "on site 1 of N's 2 kinds (3 Si at a mean 1.73 Å in the crystal) and site 1 of N's 2 kinds (3 Si at a mean 1.73 Å in the crystal); never the lowest charge", "HSE06": -143.0, "DD-PBE0": -143.0, "r²SCAN": -145.0, "PBEsol": -134.0}, {"member": "v_N, S = 1/2", "note": "on site 2 of N's 2 kinds (3 Si at a mean 1.74 Å in the crystal) and site 2 of N's 2 kinds (3 Si at a mean 1.74 Å in the crystal); never the lowest charge", "HSE06": 37.4, "DD-PBE0": 37.4, "r²SCAN": 37.8, "PBEsol": 29.7}], "agreement": {"margin": 1.0, "all methods": {"on_each_member's_sign": {"agree": 5, "disagree": 0}, "on_each_pair's_order": {"agree": 10, "disagree": 0}}, "DD-PBE0 against HSE06": {"on_each_member's_sign": {"agree": 5, "disagree": 0}, "on_each_pair's_order": {"agree": 10, "disagree": 0}, "mean_difference": -0.1, "mean_absolute_difference_as_percent_of_the_mean_size": 0.2, "mean_absolute_difference_in_changes_between_members_as_percent_of_their_mean_size": 0.2}, "r²SCAN against HSE06": {"on_each_member's_sign": {"agree": 5, "disagree": 0}, "on_each_pair's_order": {"agree": 10, "disagree": 0}, "mean_difference": -1.7, "mean_absolute_difference_as_percent_of_the_mean_size": 3.1, "mean_absolute_difference_in_changes_between_members_as_percent_of_their_mean_size": 2.7}, "PBEsol against HSE06": {"on_each_member's_sign": {"agree": 5, "disagree": 0}, "on_each_pair's_order": {"agree": 10, "disagree": 0}, "mean_difference": -2.42, "mean_absolute_difference_as_percent_of_the_mean_size": 9.8, "mean_absolute_difference_in_changes_between_members_as_percent_of_their_mean_size": 9.3}}}]}